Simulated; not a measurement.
{"material": "R-3m NaN₃(01-12) on I4₁/amd HfSiO₄(101)", "family": "junctions of semiconductors and insulators", "design": {"substrate": "HfSiO4", "film": "NaN3", "fit": 1}, "method": "One abrupt interface between two stoichiometric slabs in vacuum, at 0 K, with the film strained to the substrate. Indices are on the axes of each space group's standard setting. Each crystal was relaxed beforehand in r²SCAN+rVV10 in VASP. The learned potential PET-MAD ranked its faces and endings, and with D3 chose the arrangement, and but for magnetic metals and some other magnets set the film's thinning and inner displacements and each slab's far face, which DFT holds as they are. r²SCAN+rVV10 in our DFT code (PAW, 480 eV, dipole correction) relaxed up to 6 Å on each side of the interface, and the same atoms of each slab alone, for up to three pairs of endings. The values are those of the pair with the highest work of separation less the cost of its two cuts, which is the potential's less what the bare slabs gain in DFT. Band edges are those of the unstrained bulk crystals in HSE06, plus any spin–orbit shift from r²SCAN in VASP, lined up by the atoms' potentials in each slab's middle, and followed to the interface along any field there.", "check_against_measurements": {"summary": "The valence offsets were compared with published measurements on 103 pairs, whatever face was measured, and the conduction offsets on 40, many of them derived from measured gaps. They were 0.91 and 0.93 eV off (root mean square). Half of the valence offsets were within 0.38 eV, but 19 missed by over 1 eV, and the worst by 3.9 eV. Sorted afterwards, those with a face that is said to be made neutral by a partly filled plane, or with a warning of a field, did no better than predicting no change, and those with a gap of over 6 eV were about 1.2 eV off. The work and the dipole are unchecked. About a fifth of the library was added after this comparison: most of its magnets, ordered alloys and semimetals, every crystal of over 24 atoms, and those with Pr, Nd or a noble gas.", "properties": {"valence offset": {"bar": "missed, with a mean error in a change of 0.92 eV, against a bar of 0.35 and 1.76 for predicting no change", "least_change_taken_as_resolved": "0.95 eV"}, "conduction offset": {"bar": "missed, with a mean error in a change of 0.70 eV, against a bar of 0.35 and 1.42 for predicting no change", "least_change_taken_as_resolved": "0.95 eV"}}}, "known_limit": "Our DFT code often warns that a k-mesh, which is shifted off Γ, lacks the crystal's symmetry. For 107 bulk crystals with that warning, the HSE06 gaps were within 0.1 eV of VASP's. Its effect on the slabs is untested.", "warnings": ["Nothing tests how far the two crystals would react in time, or whether this interface could be grown. Other faces, endings or oxygen contents can give very different values."], "caution": "Some of these results are doubtful; see the notes after them.", "substrate": {"formula": "HfSiO4", "space_group": "I4_1/amd", "lattice_lengths_A": [6.557, 6.557, 5.963], "face": "(101)", "cells_in_the_ending": 1, "outer_planes_before_relaxing": "Hf, O₃ at 0.4 Å, SiO at 1.1 Å, SiO at 2.2 Å", "on_the_relaxed_bare_face": "each element's outermost atom lies at a depth of 0.0 Å for O, 0.2 Å for Hf and 0.8 Å for Si", "hse06_gap_eV": 7.29, "r2scan_rvv10_gap_without_spin_orbit_coupling_eV": 6.06, "spin_orbit_coupling_included": true, "bare_ionisation_energy_eV": 7.26, "bare_electron_affinity_eV": -0.03}, "film": {"formula": "NaN3", "space_group": "R-3m", "lattice_lengths_A": [3.551, 3.551, 15.253], "face": "(01-12)", "cells_in_the_ending": 1, "outer_planes_before_relaxing": "N, NaN at 0.4 Å, N at 0.9 Å, N at 2.9 Å", "on_the_relaxed_bare_face": "each element's outermost atom lies at a depth of 0.0 Å for N and 0.5 Å for Na", "note": "The lattice lengths are the unstrained crystal's, and the bare levels the strained film's.", "hse06_gap_eV": 5.24, "r2scan_rvv10_gap_without_spin_orbit_coupling_eV": 4.34, "spin_orbit_coupling_included": false, "bare_ionisation_energy_eV": 6.0, "bare_electron_affinity_eV": 0.76}, "fit": "3 cells of NaN₃(01-12) on 2 of HfSiO₄(101), with [20-2-1] along [010], in 58.1 Å² and 204 atoms; the film is strained by +4.0% and −4.4% in the plane and +0.8% along its normal", "values": {"valence_offset_eV": 1.53, "conduction_offset_eV": -0.53, "work_of_separation_J_per_m2": 1.22, "shortest_distance_across_A": 2.14, "interface_dipole_eV": 0.27, "alignment": "straddling (type I), with the lower conduction edge in NaN₃ and the higher valence edge in NaN₃"}, "standard_errors": {}, "definitions": {"valence_offset_eV": "The film's valence edge less the substrate's.", "conduction_offset_eV": "The film's conduction edge less the substrate's.", "work_of_separation_J_per_m2": "The energy to part the interface into two relaxed slabs, with the film still strained.", "shortest_distance_across_A": "The shortest distance between an atom of the substrate and one of the film.", "interface_dipole_eV": "How far joining raises the film's levels against the substrate's, from where a common vacuum level puts them."}, "search": ["the learned potential PET-MAD, with D3's dispersion, relaxed 32 placings, and has a work of separation of 1.28 J/m² for this one", "HfSiO₄ ends, before relaxing and in one cell of its face, in Hf, O₃ at 0.4 Å, SiO at 1.1 Å, SiO at 2.2 Å", "NaN₃ ends, before relaxing and in one cell of its face, in N, NaN at 0.4 Å, N at 0.9 Å, N at 2.9 Å"], "other_endings": [], "bonding": "shortest distance across 2.14 Å (Na–O, the film's atom first); contacts within 1.17 times their covalent radii and 0.7 Å of both atoms' shortest: Na–O 10.3 per nm² at 2.14–2.44 Å, N–Hf 5.2 per nm² at 2.20–2.49 Å", "structure": {"cell_A": [[-3.9, 5.271, 0.0], [-7.125, -5.271, 0.0], [0.0, 0.0, 56.0]], "symbols": "Hf O O O O Si Si O O O O Hf Hf O O O O Si Si O O O O Hf Hf O O O O Si Si O O O O Hf Hf O O O O Si Si O O O O Hf Hf O O O O Si Si O O O O Hf Hf O O O O Si Si O O O O Hf Hf O O O O Si Si O O O O Hf Hf O O O O Si Si O O O O Hf Hf O O O O Si Si O O O O Hf Hf O O O O Si Si O O O O Hf N Na N N N Na N N N Na N N N Na N N N Na N N N Na N N N Na N N N Na N N N Na N N N Na N N N Na N N N Na N N N Na N N N Na N N N Na N N N Na N N N Na N N N Na N N N Na N N N Na N N N Na N N", "substrate_atoms": 120, "positions_from_the_learned_potential_A": [[-8.14, -1.94, 7.75], [-9.51, -0.5, 7.57], [-7.16, -3.67, 7.58], [-2.64, 2.13, 8.03], [-6.58, -0.79, 8.39], [-5.23, 0.2, 8.32], [-2.56, 2.19, 9.61], [-8.35, -2.1, 9.76], [-5.11, 0.3, 9.99], [-3.82, 2.77, 10.42], [-2.38, 0.81, 10.42], [-6.82, -0.97, 10.71], [-4.12, 1.03, 11.78], [-7.16, -2.73, 12.13], [-8.61, -0.78, 12.13], [-5.86, -0.26, 12.4], [-2.65, 2.11, 12.89], [-8.47, -2.19, 12.91], [-5.72, -0.15, 14.01], [-4.41, 0.81, 14.03], [-8.34, -2.09, 14.52], [-1.51, 0.39, 14.81], [-3.97, 3.71, 14.81], [-2.96, 1.89, 15.11], [-7.33, -1.35, 16.21], [-3.27, 0.15, 16.52], [-4.71, 2.1, 16.52], [-1.96, 2.63, 16.81], [-5.88, -0.27, 17.3], [-4.58, 0.69, 17.32], [-8.94, -2.54, 18.42], [-7.64, -1.57, 18.44], [-4.44, 0.8, 18.93], [-3.12, 3.28, 19.22], [-1.68, 1.33, 19.22], [-6.19, -0.5, 19.52], [-3.43, 1.54, 20.63], [-6.5, -2.24, 20.93], [-7.94, -0.29, 20.93], [-5.18, 0.24, 21.22], [-1.98, 2.61, 21.71], [-7.8, -1.69, 21.73], [-5.04, 0.35, 22.83], [-3.74, 1.31, 22.85], [-7.67, -1.59, 23.35], [-0.85, 0.88, 23.6], [-3.31, 4.2, 23.6], [-2.28, 2.39, 23.95], [-6.66, -0.85, 25.04], [-2.56, 0.67, 25.37], [-4.04, 2.6, 25.34], [-8.4, -2.16, 25.71], [-5.16, 0.21, 26.06], [-3.87, 1.22, 26.17], [-8.25, -2.04, 27.35], [-6.92, -1.06, 27.29], [-3.8, 1.33, 27.76], [-9.49, -1.34, 28.1], [-8.03, -3.43, 28.16], [-5.43, 0.08, 28.19], [-6.52, 3.33, 7.75], [-3.99, -0.5, 7.57], [-5.54, 1.6, 7.58], [-8.15, 2.13, 8.03], [-1.06, -0.79, 8.39], [-10.75, 0.2, 8.32], [-4.17, -3.08, 9.61], [-2.84, -2.1, 9.76], [-6.72, -4.97, 9.99], [-5.44, -2.5, 10.42], [-7.89, 0.81, 10.42], [-1.31, -0.97, 10.71], [-5.74, -4.24, 11.78], [-5.55, 2.54, 12.13], [-3.1, -0.78, 12.13], [-0.35, -0.26, 12.4], [-8.17, 2.11, 12.89], [-2.96, -2.19, 12.91], [-4.11, 5.12, 14.01], [-6.03, -4.46, 14.03], [-2.82, -2.09, 14.52], [-7.02, 0.39, 14.81], [-5.58, -1.56, 14.81], [-4.58, -3.38, 15.11], [-1.82, -1.35, 16.21], [-8.78, 0.15, 16.52], [-6.33, -3.17, 16.52], [-3.57, -2.64, 16.81], [-4.27, 5.0, 17.3], [-6.19, -4.58, 17.32], [-3.43, -2.54, 18.42], [-2.13, -1.57, 18.44], [-6.05, -4.47, 18.93], [-4.74, -1.99, 19.22], [-7.19, 1.33, 19.22], [-0.68, -0.5, 19.52], [-5.04, -3.73, 20.63], [-4.88, 3.03, 20.93], [-2.43, -0.29, 20.93], [-6.8, -5.03, 21.22], [-7.49, 2.61, 21.71], [-2.29, -1.69, 21.73], [-6.66, -4.92, 22.83], [-5.35, -3.96, 22.85], [-2.16, -1.6, 23.35], [-6.34, 0.9, 23.62], [-4.91, -1.06, 23.61], [-3.9, -2.88, 23.94], [-1.18, -0.87, 25.01], [-8.09, 0.66, 25.33], [-5.64, -2.66, 25.3], [-2.93, -2.11, 25.73], [-6.8, -5.03, 25.97], [-5.49, -4.06, 26.1], [-2.78, -2.04, 27.37], [-5.32, 4.16, 27.35], [-5.43, -3.96, 27.69], [-3.93, -1.32, 28.25], [-6.52, 1.79, 28.08], [-7.04, -5.21, 28.06], [-1.69, 0.57, 48.43], [-3.68, -0.77, 47.97], [-0.69, 0.12, 48.01], [-10.71, -0.33, 47.59], [-3.11, -0.93, 45.6], [-4.1, 1.26, 45.15], [-2.14, -1.37, 45.11], [-5.08, 3.46, 44.62], [-3.47, 1.04, 42.73], [-4.41, 3.29, 42.26], [-2.46, 0.66, 42.26], [-1.46, 0.27, 41.78], [-3.98, 3.17, 39.86], [-1.02, 0.15, 39.38], [-4.04, -0.73, 39.38], [-3.04, -1.12, 38.91], [-0.58, 0.02, 36.98], [-2.6, -1.24, 36.5], [-10.6, -0.36, 36.5], [-3.54, 1.01, 36.03], [-1.96, -1.43, 34.17], [-2.85, 0.85, 33.72], [-4.88, 3.41, 33.68], [-3.92, 2.99, 33.17], [-1.91, 0.49, 31.51], [-2.82, 2.32, 29.62], [-1.0, 0.14, 30.88], [-4.0, 5.04, 30.22], [-7.74, -1.19, 48.43], [-2.61, 2.74, 47.97], [-6.74, -1.64, 48.01], [-5.74, -2.09, 47.59], [-2.04, 2.58, 45.6], [-10.15, -0.5, 45.15], [-8.19, -3.13, 45.11], [-7.23, -3.57, 44.62], [-9.52, -0.71, 42.73], [-6.56, -3.74, 42.26], [-8.51, -1.1, 42.26], [-7.51, -1.49, 41.78], [-6.13, -3.86, 39.86], [-7.07, -1.61, 39.38], [-2.97, 2.78, 39.38], [-1.96, 2.39, 38.91], [-6.63, -1.73, 36.98], [-8.65, -3.0, 36.5], [-5.63, -2.12, 36.5], [-9.59, -0.75, 36.03], [-7.93, -3.15, 34.17], [-8.99, -0.98, 33.47], [-6.96, -3.56, 33.64], [-6.01, -3.97, 33.1], [-8.06, -1.49, 31.19], [-4.56, -3.22, 29.47], [-7.09, -1.35, 30.59], [-6.08, -1.24, 29.97], [-6.66, 2.33, 48.43], [-8.66, 0.99, 47.97], [-5.67, 1.88, 48.01], [-4.66, 1.42, 47.59], [-8.09, 0.82, 45.6], [-5.17, -2.25, 45.15], [-7.12, 0.38, 45.11], [-6.15, -0.06, 44.62], [-4.54, -2.47, 42.73], [-5.49, -0.22, 42.26], [-7.44, 2.41, 42.26], [-6.43, 2.02, 41.78], [-5.05, -0.35, 39.86], [-5.99, 1.9, 39.38], [-9.02, 1.02, 39.38], [-8.01, 0.64, 38.91], [-5.56, 1.78, 36.98], [-7.58, 0.51, 36.5], [-4.55, 1.39, 36.5], [-4.62, -2.51, 36.03], [-6.87, 0.27, 34.14], [-3.94, -2.8, 33.67], [-5.88, -0.15, 33.66], [-4.9, -0.56, 33.18], [-6.75, 2.35, 31.29], [-3.91, -0.76, 31.06], [-5.83, 1.81, 30.82], [-4.92, 1.27, 30.31]], "relaxed_positions_A": [[-8.14, -1.94, 7.75], [-9.51, -0.5, 7.57], [-7.16, -3.67, 7.58], [-2.64, 2.13, 8.03], [-6.58, -0.79, 8.39], [-5.23, 0.2, 8.32], [-2.56, 2.19, 9.61], [-8.35, -2.1, 9.76], [-5.11, 0.3, 9.99], [-3.82, 2.77, 10.42], [-2.38, 0.81, 10.42], [-6.82, -0.97, 10.71], [-4.12, 1.03, 11.78], [-7.16, -2.73, 12.13], [-8.61, -0.78, 12.13], [-5.86, -0.26, 12.4], [-2.65, 2.11, 12.89], [-8.47, -2.19, 12.91], [-5.72, -0.15, 14.01], [-4.41, 0.81, 14.03], [-8.34, -2.09, 14.52], [-1.51, 0.39, 14.81], [-3.97, 3.71, 14.81], [-2.96, 1.89, 15.11], [-7.33, -1.35, 16.21], [-3.27, 0.15, 16.52], [-4.71, 2.1, 16.52], [-1.96, 2.63, 16.81], [-5.88, -0.27, 17.3], [-4.58, 0.69, 17.32], [-8.94, -2.54, 18.42], [-7.64, -1.57, 18.44], [-4.44, 0.8, 18.93], [-3.12, 3.28, 19.22], [-1.68, 1.33, 19.22], [-6.19, -0.5, 19.52], [-3.43, 1.54, 20.63], [-6.5, -2.24, 20.93], [-7.94, -0.29, 20.93], [-5.18, 0.24, 21.22], [-1.98, 2.61, 21.71], [-7.8, -1.69, 21.73], [-5.04, 0.35, 22.83], [-3.74, 1.31, 22.85], [-7.67, -1.59, 23.35], [-0.86, 0.88, 23.6], [-3.3, 4.2, 23.61], [-2.28, 2.39, 23.95], [-6.67, -0.86, 25.04], [-2.57, 0.66, 25.37], [-4.04, 2.61, 25.34], [-8.4, -2.16, 25.71], [-5.16, 0.22, 26.06], [-3.87, 1.22, 26.17], [-8.24, -2.04, 27.35], [-6.92, -1.06, 27.29], [-3.8, 1.33, 27.76], [-9.49, -1.34, 28.1], [-8.03, -3.43, 28.17], [-5.44, 0.09, 28.19], [-6.52, 3.33, 7.75], [-3.99, -0.5, 7.57], [-5.54, 1.6, 7.58], [-8.15, 2.13, 8.03], [-1.06, -0.79, 8.39], [-10.75, 0.2, 8.32], [-4.17, -3.08, 9.61], [-2.84, -2.1, 9.76], [-6.72, -4.97, 9.99], [-5.44, -2.5, 10.42], [-7.89, 0.81, 10.42], [-1.31, -0.97, 10.71], [-5.74, -4.24, 11.78], [-5.55, 2.54, 12.13], [-3.1, -0.78, 12.13], [-0.35, -0.26, 12.4], [-8.17, 2.11, 12.89], [-2.96, -2.19, 12.91], [-4.11, 5.12, 14.01], [-6.03, -4.46, 14.03], [-2.82, -2.09, 14.52], [-7.02, 0.39, 14.81], [-5.58, -1.56, 14.81], [-4.58, -3.38, 15.11], [-1.82, -1.35, 16.21], [-8.78, 0.15, 16.52], [-6.33, -3.17, 16.52], [-3.57, -2.64, 16.81], [-4.27, 5.0, 17.3], [-6.19, -4.58, 17.32], [-3.43, -2.54, 18.42], [-2.13, -1.57, 18.44], [-6.05, -4.47, 18.93], [-4.74, -1.99, 19.22], [-7.19, 1.33, 19.22], [-0.68, -0.5, 19.52], [-5.04, -3.73, 20.63], [-4.88, 3.03, 20.93], [-2.43, -0.29, 20.93], [-6.8, -5.03, 21.22], [-7.49, 2.61, 21.71], [-2.29, -1.69, 21.73], [-6.66, -4.92, 22.83], [-5.35, -3.96, 22.85], [-2.16, -1.6, 23.35], [-6.35, 0.9, 23.62], [-4.91, -1.06, 23.61], [-3.9, -2.88, 23.95], [-1.18, -0.87, 25.01], [-8.09, 0.65, 25.33], [-5.64, -2.66, 25.3], [-2.94, -2.11, 25.73], [-6.81, -5.03, 25.97], [-5.49, -4.06, 26.1], [-2.78, -2.04, 27.37], [-5.32, 4.17, 27.35], [-5.44, -3.96, 27.69], [-3.94, -1.32, 28.25], [-6.52, 1.79, 28.08], [-7.04, -5.21, 28.06], [-1.64, 0.56, 48.42], [-3.64, -0.78, 47.96], [-0.65, 0.11, 48.01], [-10.67, -0.35, 47.59], [-3.07, -0.95, 45.59], [-4.06, 1.25, 45.14], [-2.1, -1.39, 45.1], [-5.03, 3.44, 44.61], [-3.42, 1.03, 42.73], [-4.37, 3.28, 42.25], [-2.42, 0.64, 42.25], [-1.41, 0.25, 41.78], [-3.93, 3.15, 39.85], [-0.98, 0.13, 39.38], [-4.0, -0.75, 39.38], [-2.99, -1.14, 38.9], [-0.54, 0.01, 36.98], [-2.56, -1.26, 36.5], [-10.56, -0.38, 36.5], [-3.5, 0.99, 36.03], [-1.95, -1.43, 34.14], [-2.83, 0.85, 33.73], [-4.87, 3.4, 33.65], [-3.92, 2.96, 33.14], [-1.9, 0.5, 31.5], [-2.79, 2.33, 29.65], [-1.01, 0.12, 30.87], [-4.0, 4.99, 30.22], [-7.69, -1.2, 48.42], [-2.56, 2.73, 47.96], [-6.7, -1.65, 48.01], [-5.69, -2.11, 47.59], [-1.99, 2.57, 45.59], [-10.11, -0.51, 45.14], [-8.15, -3.15, 45.1], [-7.18, -3.59, 44.61], [-9.47, -0.73, 42.73], [-6.52, -3.75, 42.25], [-8.47, -1.12, 42.25], [-7.46, -1.5, 41.78], [-6.08, -3.87, 39.85], [-7.02, -1.63, 39.38], [-2.92, 2.77, 39.38], [-1.92, 2.38, 38.9], [-6.59, -1.75, 36.98], [-8.61, -3.01, 36.5], [-5.58, -2.14, 36.5], [-9.55, -0.77, 36.03], [-7.89, -3.14, 34.15], [-8.99, -0.99, 33.48], [-6.95, -3.56, 33.6], [-6.0, -3.98, 33.03], [-8.1, -1.56, 31.18], [-4.56, -3.19, 29.48], [-7.12, -1.37, 30.59], [-6.1, -1.22, 30.0], [-6.62, 2.31, 48.42], [-8.61, 0.97, 47.96], [-5.62, 1.86, 48.01], [-4.62, 1.41, 47.59], [-8.04, 0.81, 45.59], [-5.13, -2.27, 45.14], [-7.07, 0.37, 45.1], [-6.11, -0.07, 44.61], [-4.5, -2.49, 42.73], [-5.44, -0.24, 42.25], [-7.39, 2.4, 42.25], [-6.39, 2.01, 41.78], [-5.01, -0.36, 39.85], [-5.95, 1.89, 39.38], [-8.97, 1.01, 39.38], [-7.97, 0.62, 38.9], [-5.51, 1.77, 36.98], [-7.53, 0.5, 36.5], [-4.51, 1.38, 36.5], [-4.57, -2.52, 36.03], [-6.87, 0.28, 34.12], [-3.94, -2.81, 33.68], [-5.88, -0.15, 33.64], [-4.9, -0.58, 33.17], [-6.73, 2.36, 31.27], [-3.91, -0.76, 31.08], [-5.8, 1.82, 30.81], [-4.89, 1.27, 30.31]], "largest_force_eV_per_A": 0.054}, "notes_on_the_results": {"warnings": ["The joined cell has rearranged, moving an atom of Na in NaN₃ by 1.9 Å, and another search could end elsewhere."]}, "run_times": ["structure search with the learned potential PET-MAD and D3 (204 atoms): 905 s on 16 vCPUs (AMD EPYC).", "r²SCAN+rVV10 potentials and edges of a bulk crystal in our DFT code, 2 runs (4 to 12 atoms): 3 to 7 s each on 16 vCPUs (AMD EPYC).", "HSE06 band edges of a bulk crystal in our DFT code, 2 runs (4 to 12 atoms): 7 to 29 s each on 16 vCPUs (AMD EPYC, Intel Xeon).", "r²SCAN+rVV10 relaxation of a slab in our DFT code, 3 runs (84 to 204 atoms): 42 to 389 s each on 16 vCPUs (AMD EPYC).", "r²SCAN+rVV10 single point of a slab in our DFT code, 3 runs (84 to 204 atoms): 42 to 774 s each on 16 vCPUs (AMD EPYC)."]}